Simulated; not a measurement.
{"series": "Reactions of Si(CH3)2(N(CH3)2)2, by its C–H, at models of a dielectric's sites", "what_changes": "the site", "about": "These values are gathered from the members' own records, and the series may have further members that aren't given here. A pair of members is compared in the methods that have both. The methods disagree on it if two put it in opposite orders, each by more than any stated margin, and it's otherwise too close to tell if one is within that margin. Signs are counted likewise. A percentage is null where the mean size is within the margin. Agreement between methods doesn't show that they're right.", "quantities": [{"quantity": "the reaction's enthalpy at 298 K, in kJ/mol", "methods_and_checks": ["Single points in def2-TZVPD in PySCF, on ωB97X-D3(BJ) structures (or in a few cases ωB97X-V's) that the learned potential OrbMol-v2 proposed, with harmonic thermal terms. Each is one reaction of free molecules in the gas, which was listed by rule, and the pair may react faster in another way. Against measurements on small molecules, ωB97M-V missed three of our five marks. Its reaction enthalpies are off by 7 kJ/mol on average (8%) in 27 cases with no transition metal, which passed, and by 20 (24%) in 14 with one, which missed. Its 16 rates of abstraction are off threefold on average, which passed. Its 12 other rates are off twentyfold, and their changes between like cases by 106%, which missed. The worst are its only two of transition metals: Ti(NMe2)4 with NH3 is ten million times too slow, for no known reason, and Fe(CO)4 with H2, which changes spin, 20,000 times too fast. Its 20 activation energies are off by 7 kJ/mol (42%), which missed. In that order CCSD(T), which lacks that Ti case, is off by 6%, 16%, elevenfold, eightfold and 21%. Four more cases have no calculated rate. Nearly all the rates are of silanes and germanes, and none is of Mo, W, Ru, Rh or Ir, nor of an exchange between centres, a silylation, an addition to an oxo or a transfer of O. The second reactant is a small molecule that stands for one site of a surface, and its other groups only cap the bonds that would go on into the solid. It's free in the gas, so it lacks the solid's stiffness, crowding and neighbouring sites, and a cap that bends round and binds can set a value or a trend. Each molecule is taken as a monomer, though some dimerise, as many of Al's do. No site's model was checked against a measurement on a surface. So a small difference between two sites may be chance."], "members": [{"member": "a non-bridging oxygen, which is an Si–O radical (silica, as Si(O)(OSiH3)3): Si(CH3)2(N(CH3)2)2 + Si(O)(OSiH3)3 → Si(CH2)(CH3)(N(CH3)2)2 + Si(OH)(OSiH3)3", "note": "Its own record has doubts.", "ωB97M-V": -85.0, "PW6B95-D3(BJ)": -81.6, "PBE0-D3(BJ)": -85.4, "r²SCAN-D4": -89.0}, {"member": "a non-bridging oxygen, which is an Si–O radical (silica, as Si(O)(OSiH3)3): Si(CH3)2(N(CH3)2)2 + Si(O)(OSiH3)3 → Si(CH3)2(N(CH3)2)(N(CH2)(CH3)) + Si(OH)(OSiH3)3", "ωB97M-V": -130.3, "PW6B95-D3(BJ)": -127.5, "PBE0-D3(BJ)": -128.3, "r²SCAN-D4": -129.4}], "agreement": {"margin": 4.0, "all methods": {"on_each_member's_sign": {"agree": 2, "disagree": 0}, "on_each_pair's_order": {"agree": 1, "disagree": 0}}, "PW6B95-D3(BJ) against ωB97M-V": {"on_each_member's_sign": {"agree": 2, "disagree": 0}, "on_each_pair's_order": {"agree": 1, "disagree": 0}, "mean_difference": 3.1, "mean_absolute_difference_as_percent_of_the_mean_size": 2.9, "mean_absolute_difference_in_changes_between_members_as_percent_of_their_mean_size": 1.3}, "PBE0-D3(BJ) against ωB97M-V": {"on_each_member's_sign": {"agree": 2, "disagree": 0}, "on_each_pair's_order": {"agree": 1, "disagree": 0}, "mean_difference": 0.8, "mean_absolute_difference_as_percent_of_the_mean_size": 1.1, "mean_absolute_difference_in_changes_between_members_as_percent_of_their_mean_size": 5.3}, "r²SCAN-D4 against ωB97M-V": {"on_each_member's_sign": {"agree": 2, "disagree": 0}, "on_each_pair's_order": {"agree": 1, "disagree": 0}, "mean_difference": -1.55, "mean_absolute_difference_as_percent_of_the_mean_size": 2.3, "mean_absolute_difference_in_changes_between_members_as_percent_of_their_mean_size": 10.8}}}]}